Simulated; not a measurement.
{"formula": "Li2PtAl2", "space_group": "R-3m", "property": "Bader charges", "method": {"name": "r²SCAN, with Bader's analysis of the density", "program": "our DFT code", "known_error": "In our tests on over 100 crystals, our DFT code's and VASP's mean charges of an element differed by 0.01 e in the median, and by about 0.3 e at most, in perchlorates, where our DFT code's match a calculation with all the electrons."}, "notes": ["A Bader charge is not an oxidation state: in a salt it's usually smaller, and in an alloy it also counts how the atoms share the space.", "Our own script averages the atoms' charges, and gives any maximum of the density on a bond between two like atoms of a non-metal or metalloid to those atoms.", "Electrons between the atoms, as in an electride, count as an atom's unless the density has a maximum there.", "The values leave out spin–orbit coupling."], "values": {"mean_charges_e": {"Li": 0.84, "Pt": -4.09, "Al": 1.2}, "mean_basin_volumes_Å3": {"Li": 3.4, "Pt": 40.0, "Al": 12.4}}, "structure": {"cell": {"a": 4.263, "c": 13.635}, "sites": [["Li", "6c", 0, 0, 0.1928], ["Pt", "3a", 0, 0, 0], ["Al", "6c", 0, 0, 0.3892]], "relaxed_in": "r²SCAN", "starting_structure": "a guess, made by putting other elements into another crystal's structure, and relaxing or resizing it with learned potentials"}, "ground_state": {"method": "r²SCAN", "program": "our DFT code", "energy_above_hull_meV_per_atom": 0, "magnetic_order": "none"}, "run_times": {"this_property": ["Our DFT code, r²SCAN single point with Bader charges (5 atoms, 1,600 k-points): 5 s on 4 vCPUs (AMD EPYC)."]}}